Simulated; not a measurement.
{"material": "Pm-3m LaPd₃(110) on F-43m NbRuSb(110)", "family": "metals on semiconductors and insulators", "design": {"substrate": "NbRuSb", "film": "LaPd3", "fit": 1}, "method": "One abrupt interface between two stoichiometric slabs in vacuum, at 0 K, with the film strained to the substrate. Indices are on the axes of each space group's standard setting. Each crystal was relaxed beforehand in r²SCAN+rVV10 in VASP. The learned potential PET-MAD ranked its faces and endings, and with D3 chose the arrangement, and but for magnetic metals and some other magnets set the film's thinning and inner displacements and each slab's far face, which DFT holds as they are. r²SCAN+rVV10 in our DFT code (PAW, 480 eV, dipole correction) relaxed up to 6 Å on each side of the interface, and the same atoms of each slab alone, for up to three pairs of endings. The values are those of the pair with the highest work of separation less the cost of its two cuts, which is the potential's less what the bare slabs gain in DFT. Band edges are those of the unstrained bulk crystals in HSE06, plus any spin–orbit shift from r²SCAN in VASP, lined up by the atoms' potentials in each slab's middle, and followed to the interface along any field there.", "check_against_measurements": {"summary": "The barriers were compared with published measurements on 249 pairs, whatever face was measured and with a pair's two barriers related by its measured gap, and were 0.45 eV off for electrons and 0.53 for holes (root mean square), with the largest misses on wide gaps. Their differences between two substrates under one metal beat predicting none, though for electrons only narrowly without the gaps of over 5 eV, but those between two metals on one substrate didn't: they were 0.44 eV off against 0.38, though 70% of those measured at 0.2 eV or more had the right sign. The works were compared with those of 62 pairs, mostly from liquid drops on ceramics or glass and then raised by 28% (the median by which the solid metals' calculated surface energies exceed their liquids' measured surface tensions), and were 0.76 J/m² too high on average, most of all on nitrides, SiC and diamond, and their differences were worse than predicting none (1.04 against 0.54 J/m²). The dipole is unchecked. Where two metals' barriers were calculated to differ by 0.65 eV or more, the measured difference was typically a third of that, so a ranking of metals is the calculation's, and may not hold in real contacts. The 25 electron barriers that were calculated at 0.6 eV or less, with 1.5 eV or more for holes, were 0.5 eV too low on average. About a fifth of the library was added after this comparison: most of its magnets, ordered alloys and semimetals, every crystal of over 24 atoms, and those with Pr, Nd or a noble gas. Eleven electron barriers with those metals, seven of them Cr's, were then 0.77 eV off, or 0.43 without Cr on BN, which was 2.2 eV too low. Three more were stopped unfinished.", "properties": {"electron barrier": {"bar": "missed, with an error in a change of substrate of 0.63 eV, against a bar of 0.40 and 1.31 for predicting no change", "least_change_taken_as_resolved": "0.65 eV"}, "hole barrier": {"bar": "missed, with an error in a change of substrate of 0.80 eV, against a bar of 0.40 and 1.71 for predicting no change", "least_change_taken_as_resolved": "0.8 eV"}}, "failed": {"a barrier's change between two metals on one substrate": "an error of 0.44 eV, against a bar of 0.40 and 0.38 for predicting no change", "work of separation": "an error in a change of 1.04 J/m², against a bar of 0.45 and 0.54 for predicting no change"}}, "known_limit": "Against measurements of liquid metals on crystals with a gap, this method's works of separation did worse than predicting no change. They are those of ideal, clean faces, and can be many times the measured ones, above all on diamond, SiC and nitrides. Our DFT code often warns that a k-mesh, which is shifted off Γ, lacks the crystal's symmetry. For 107 bulk crystals with that warning, the HSE06 gaps were within 0.1 eV of VASP's. Its effect on the slabs is untested.", "warnings": ["Nothing tests how far the two crystals would react in time, or whether this interface could be grown. Other faces, endings or oxygen contents can give very different values."], "caution": "Some of these results are doubtful; see the notes after them.", "substrate": {"formula": "NbRuSb", "space_group": "F-43m", "lattice_lengths_A": [6.15, 6.15, 6.15], "face": "(110)", "cells_in_the_ending": 1, "outer_planes_before_relaxing": "NbRuSb, NbRuSb at 2.2 Å", "on_the_relaxed_bare_face": "each element's outermost atom lies at a depth of 0.0 Å for Sb, 0.4 Å for Ru and 0.4 Å for Nb", "hse06_gap_eV": 0.99, "r2scan_rvv10_gap_without_spin_orbit_coupling_eV": 0.56, "spin_orbit_coupling_included": true, "bare_ionisation_energy_eV": 4.68, "bare_electron_affinity_eV": 3.68}, "film": {"formula": "LaPd3", "space_group": "Pm-3m", "lattice_lengths_A": [4.184, 4.184, 4.184], "face": "(110)", "cells_in_the_ending": 1, "outer_planes_before_relaxing": "Pd₂, LaPd at 1.5 Å, Pd₂ at 3.0 Å", "on_the_relaxed_bare_face": "each element's outermost atom lies at a depth of 0.0 Å for Pd and 1.0 Å for La", "note": "The lattice lengths are the unstrained crystal's, and the bare levels the strained film's.", "bare_work_function_eV": 4.16}, "fit": "1 cell of LaPd₃(110) on 1 of NbRuSb(110), with [001] along [1-10], in 26.7 Å² and 49 atoms; the film is strained by +3.9% and +3.9% in the plane and −2.7% along its normal", "values": {"electron_barrier_eV": 0.57, "hole_barrier_eV": 0.43, "work_of_separation_J_per_m2": 3.09, "shortest_distance_across_A": 2.64, "interface_dipole_eV": -0.09}, "standard_errors": {}, "definitions": {"electron_barrier_eV": "The substrate's conduction edge less the Fermi level.", "hole_barrier_eV": "The Fermi level less the substrate's valence edge.", "work_of_separation_J_per_m2": "The energy to part the interface into two relaxed slabs, with the film still strained.", "shortest_distance_across_A": "The shortest distance between an atom of the substrate and one of the film.", "interface_dipole_eV": "How far joining raises the film's levels against the substrate's, from where a common vacuum level puts them."}, "search": ["the learned potential PET-MAD, with D3's dispersion, relaxed 32 placings of 3 pairs of endings, and has a work of separation of 3.25 J/m² for this one", "NbRuSb ends, before relaxing and in one cell of its face, in NbRuSb, NbRuSb at 2.2 Å", "LaPd₃ ends, before relaxing and in one cell of its face, in Pd₂, LaPd at 1.5 Å, Pd₂ at 3.0 Å"], "other_endings": ["in the same DFT with LaPd₃ ending in Pd, LaPd at 1.5 Å, Pd₂ at 3.0 Å (the cut goes through a plane of Pd₂, and leaves it partly filled, with Pd), which ranks 0.47 J/m² behind: electron barrier 0.53 eV, hole barrier 0.46 eV, dipole −0.69 eV and work of separation 2.61 J/m², with a bare work function of 3.52 eV for LaPd₃ and Pd–Ru nearest across (its joined cell's furthest atom, of Pd, moved 0.56 Å; less sure, for states deep in a bare slab's gap)", "in the same DFT with LaPd₃ ending in LaPd, Pd₂ at 1.5 Å, LaPd at 3.0 Å, which ranks 0.73 J/m² behind: electron barrier 0.70 eV, hole barrier 0.29 eV, dipole −1.56 eV and work of separation 2.36 J/m², with a bare work function of 2.83 eV for LaPd₃ and Pd–Ru nearest across (its joined cell's furthest atom, of Pd, moved 0.16 Å; less sure, for states deep in a bare slab's gap)"], "bonding": "shortest distance across 2.64 Å (Pd–Ru, the film's atom first); contacts within 1.17 times their covalent radii and 0.7 Å of both atoms' shortest: Pd–Ru 7.5 per nm² at 2.64–2.67 Å, Pd–Sb 7.5 per nm² at 2.79–2.80 Å, Pd–Nb 11.2 per nm² at 2.93–3.46 Å, La–Sb 3.7 per nm² at 3.38 Å, La–Nb 3.7 per nm² at 3.44 Å", "structure": {"cell_A": [[4.349, 0.0, 0.0], [0.0, 6.15, 0.0], [0.0, 0.0, 48.0]], "symbols": "Nb Ru Sb Nb Ru Sb Nb Ru Sb Nb Ru Sb Nb Ru Sb Nb Ru Sb Nb Ru Sb Nb Ru Sb Nb Ru Sb Nb Ru Sb Nb Ru Sb La Pd Pd Pd La Pd Pd Pd La Pd Pd Pd La Pd Pd Pd", "substrate_atoms": 33, "positions_from_the_learned_potential_A": [[4.35, 0.06, 7.52], [2.18, 1.54, 7.54], [4.35, 3.19, 7.23], [2.17, 3.06, 9.48], [0.0, 4.67, 9.54], [2.17, 6.14, 9.61], [0.0, 0.01, 11.75], [2.17, 1.54, 11.75], [4.35, 3.08, 11.7], [2.17, 3.07, 13.89], [0.0, 4.61, 13.89], [2.17, 0.0, 13.89], [0.0, 0.0, 16.07], [2.17, 1.54, 16.07], [0.0, 3.07, 16.07], [2.17, 3.07, 18.24], [0.0, 4.61, 18.24], [2.17, 0.0, 18.24], [0.0, 0.0, 20.42], [2.17, 1.54, 20.42], [0.0, 3.07, 20.42], [2.17, 3.07, 22.59], [0.0, 4.61, 22.59], [2.17, 0.0, 22.59], [0.0, 0.0, 24.75], [2.17, 1.54, 24.74], [0.0, 3.08, 24.77], [2.17, 3.07, 26.93], [4.35, 4.64, 26.94], [2.17, 0.0, 26.89], [4.35, 0.07, 29.04], [2.18, 1.57, 28.97], [0.0, 3.22, 29.19], [0.01, 4.65, 40.77], [0.0, 1.57, 40.59], [2.18, 3.18, 39.44], [2.18, 6.11, 39.44], [4.35, 1.57, 37.88], [0.01, 4.64, 37.98], [2.18, 0.02, 36.49], [2.18, 3.1, 36.49], [0.0, 4.64, 35.02], [0.01, 1.56, 35.04], [2.18, 3.05, 33.69], [2.18, 0.04, 33.66], [0.0, 1.6, 32.13], [4.35, 4.69, 32.09], [2.17, 5.98, 30.92], [2.17, 3.36, 30.94]], "relaxed_positions_A": [[4.35, 0.06, 7.52], [2.18, 1.54, 7.54], [4.35, 3.19, 7.23], [2.17, 3.06, 9.48], [0.0, 4.67, 9.54], [2.17, 6.14, 9.61], [0.0, 0.01, 11.75], [2.17, 1.54, 11.75], [4.35, 3.08, 11.7], [2.17, 3.07, 13.89], [0.0, 4.61, 13.89], [2.17, 0.0, 13.89], [0.0, 0.0, 16.07], [2.17, 1.54, 16.07], [0.0, 3.07, 16.07], [2.17, 3.07, 18.24], [0.0, 4.61, 18.24], [2.17, 0.0, 18.24], [0.0, 0.0, 20.42], [2.17, 1.54, 20.42], [0.0, 3.07, 20.42], [2.17, 3.07, 22.59], [0.0, 4.61, 22.59], [2.17, 0.0, 22.59], [0.0, -0.0, 24.76], [2.17, 1.54, 24.75], [0.0, 3.08, 24.77], [2.17, 3.05, 26.95], [4.35, 4.63, 26.95], [2.17, -0.02, 26.9], [4.35, 0.07, 29.05], [2.17, 1.53, 29.01], [0.0, 3.19, 29.19], [0.01, 4.66, 40.8], [0.0, 1.57, 40.62], [2.18, 3.18, 39.47], [2.18, 6.11, 39.47], [4.35, 1.57, 37.91], [0.01, 4.65, 38.01], [2.18, 0.03, 36.51], [2.17, 3.11, 36.52], [0.0, 4.64, 35.06], [0.0, 1.56, 35.07], [2.18, 3.06, 33.69], [2.18, 0.05, 33.71], [0.0, 1.57, 32.15], [4.35, 4.65, 32.13], [2.17, 5.94, 30.99], [2.17, 3.37, 30.94]], "largest_force_eV_per_A": 0.014}, "notes_on_the_results": {"warnings": ["Alone, the slab of NbRuSb has states deep in its gap, as a face that isn't fully reconstructed does. Its bare levels, the dipole and the work may therefore be far from a real surface's, and so may the line-up where the crystals hardly bond."]}, "run_times": ["structure search with the learned potential PET-MAD and D3 (49 atoms): 86 s on 16 vCPUs (AMD EPYC).", "r²SCAN+rVV10 potentials and edges of a bulk crystal in our DFT code (3 atoms): 7 s on 16 vCPUs (Intel Xeon).", "HSE06 band edges of a bulk crystal in our DFT code (3 atoms): 9 s on 16 vCPUs (AMD EPYC).", "r²SCAN+rVV10 relaxation of a slab in our DFT code, 7 runs (16 to 49 atoms): 29 to 243 s each on 16 vCPUs (AMD EPYC, Intel Xeon).", "r²SCAN+rVV10 single point of a slab in our DFT code, 7 runs (16 to 49 atoms): 25 to 256 s each on 16 vCPUs (Intel Xeon)."]}